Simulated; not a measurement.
{"formula": "RaSrPo2", "space_group": "R-3m", "property": "band gap", "method": {"name": "HSE06, without phonons or spin–orbit coupling, but for the values that name the coupling", "program": "dft", "known_error": "We have no test against measurement on compounds of Po or At, and in our tests on 56 of Tl, Pb or Bi, HSE06 without spin–orbit coupling missed the measured gap by 0.5 eV on average, and was usually too wide."}, "notes": ["The change that spin–orbit coupling makes to the gap is from HSE06 made self-consistent with it.", "In our tests on 16 gaps under 4 eV, HSE06 with the coupling was 0.2 eV narrower than measured on average, and it can be 1 eV narrower in an ionic crystal.", "Coordinates of k are in the reciprocal axes of the conventional cell.", "The remaining notes are on the crystal's structure and ground state.", "Nearly all the compounds of Po and Ra from which the hull is built are copies of like elements' compounds, so a missing competing phase is likelier than usual."], "structure": {"cell": {"a": 5.001, "c": 24.578}, "sites": [["Ra", "3a", 0, 0, 0], ["Sr", "3b", 0, 0, 0.5], ["Po", "6c", 0, 0, 0.2434]], "relaxed_in": "r²SCAN+rVV10", "starting_structure": "a guess, made by putting other elements into another crystal's structure, with its cell estimated from like compounds, by learned potentials and a fit to DFT's volumes"}, "values": {"band_gap_eV": 2.2, "gap_type": "indirect, but nearly direct", "valence_top_at": "Γ", "conduction_bottom_at": "zone-boundary point k = (0, 0.5, 1)", "least_direct_gap_eV": 2.21, "least_direct_gap_at": "Γ", "band_gap_with_spin_orbit_eV": 1.39, "least_direct_gap_with_spin_orbit_eV": 1.41}, "ground_state": {"method": "r²SCAN+rVV10", "program": "dft", "energy_above_hull_meV_per_atom": 13, "band_gap_eV": 1.88, "band_gap_with_spin_orbit_eV": 1.16, "magnetic_order": "none"}, "run_times": {"this_property": ["HSE06 single point (4 atoms, 64 k-points): 11 s on 16 vCPUs (Intel Xeon).", "HSE06 single point with band energies (4 atoms, 25 k-points, bands at 1 k-point): 5 s on 16 vCPUs (AMD EPYC).", "HSE06+SOC single point with band energies (4 atoms, 25 k-points, bands at 1 k-point): 92 s on 32 vCPUs (Intel Xeon).", "Together these used 53 vCPU-minutes."]}}